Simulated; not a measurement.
{"reaction": "BBr(NH2)2 + NH3 → B(NH2)3 + HBr", "what": "Protolysis in the gas: the NH2 of NH3 takes the place of Br on B, and that leaves with its H.", "about": "One reaction of two uncharged molecules in the gas. The first is a precursor for atomic layer or chemical vapour deposition, a fragment of one or the product of its earlier exchanges, and the other a co-reactant, etchant, by-product or radical that it may meet. Such reactions run where doses overlap, and are only analogues of those on a surface. The reaction was listed by rule, so the same pair may react faster in another way, and its molecules may never have been made. Each is taken as a monomer, though some, such as BH3 and many of Al's, dimerise. Formulas show which atoms are joined, and no multiple bonds.", "method": {"program": "PySCF 2.15.1, in Gaussian basis sets with density fitting. Elements beyond Kr have scalar-relativistic core potentials, and lighter ones no relativity.", "search": "The learned potential OrbMol-v2 searched each molecule's shapes, conformers and spins. It sought the path from random guesses with the bonds half made, and by drawing the free molecules together, and followed each saddle down on both sides. Isomers of one complex are taken to interconvert freely.", "structures": "The lowest few forms of each molecule and the lowest path's saddles were relaxed in ωB97X-D3(BJ), in def2-TZVP with def2-SVP on C and H. So were that path's intermediates, and the reactants' complex and the deepest one where the potential binds them by over 34 kJ/mol, in one whole spin. That functional also gave the harmonic vibrations (by finite differences), the dipoles, the Mayer bond orders and the Hirshfeld charges, whose free atoms are spherical, spin-restricted Hartree–Fock ones.", "energies": "Single points on those structures in def2-TZVPD, with no counterpoise correction. ωB97M-V is the main method, and each molecule has the spin that is lowest in it. Open shells are unrestricted, and so is a singlet saddle, pair's complex or molecule with a partly filled d shell, where ωB97X-D3(BJ) finds that lower. Those states were tested for stability only in that functional, from which the others start. The d⁰ molecules of Cr, Ru and Os were tested too, unless a doubt says otherwise, but are taken as open shells only where all four functionals prefer that by 8 kJ/mol or more, since exact exchange favours it. Other singlet molecules are restricted and untested. r²SCAN has no exact exchange, and usually puts barriers too low. Spin–orbit coupling is left out, but for the levels of free O, OH and halogen atoms, which are from separate first-order PBE0 runs in our DFT code.", "CCSD(T)": "On restricted Hartree–Fock orbitals with a frozen core, in def2-TZVPP, plus MP2's change on going to def2-QZVPP. It isn't extrapolated to a complete basis. Transition metals' outer s and p shells, and the d shells of Ga to Br and In to I, are correlated in these valence bases with no counterpoise correction, which overbinds their saddles and complexes (by up to 26 kJ/mol, or 39%, in a few tests in MP2).", "thermal_terms": "Ideal gases at 1 bar, of rigid rotors with unscaled harmonic vibrations, each in one conformer. The entropy of modes under about 100 cm⁻¹ is damped by Grimme's formula. All the methods share these terms.", "rates": "Transition-state theory from the free reactants over each saddle, with Eckart's tunnelling. That is in series with their meeting, as hard spheres 5 Å across, and with the products' parting, by detailed balance with such a meeting (or for a single product, with its falling apart at kT/h). They're forward rates, in the limit of high pressure, with any complex in a steady state. An error of 10 kJ/mol changes one eightfold at 300 °C. The shared entropies' error can be tenfold too, and isn't in the spread."}, "known_errors": ["Against measurements on small molecules, ωB97M-V missed three of our five marks. Its reaction enthalpies are off by 7 kJ/mol on average (8%) in 27 cases with no transition metal, which passed, and by 20 (24%) in 14 with one, which missed. Its 16 rates of abstraction are off threefold on average, which passed. Its 12 other rates are off twentyfold, and their changes between like cases by 106%, which missed. The worst are its only two of transition metals: Ti(NMe2)4 with NH3 is ten million times too slow, for no known reason, and Fe(CO)4 with H2, which changes spin, 20,000 times too fast. Its 20 activation energies are off by 7 kJ/mol (42%), which missed. In that order CCSD(T), which lacks that Ti case, is off by 6%, 16%, elevenfold, eightfold and 21%. Four more cases have no calculated rate. Nearly all the rates are of silanes and germanes, and none is of Mo, W, Ru, Rh or Ir, nor of an exchange between centres, a silylation, an addition to an oxo or a transfer of O.", "In 47 random cases with a rate, most of them small, a separate search from other random starts gave one over ten times higher in 1 (2%), by 300,000 times, and over ten times lower in 2.", "DFT refines only the potential's lowest saddle for a stage, unless that fails. "], "molecules": {"BBr(NH2)2": {"spin": "singlet", "reacting_bonds": ["B–Br 1.96 Å, order 1.16"], "charges_e": ["B +0.17"], "dipole_D": 3.07, "symmetry_number": 2}, "NH3": {"spin": "singlet", "reacting_bonds": ["H–N 1.01 Å, order 1.00"], "dipole_D": 1.7, "symmetry_number": 3}, "B(NH2)3": {"spin": "singlet", "reacting_bonds": ["B–N 1.43 Å, order 1.33"], "charges_e": ["B +0.20"], "dipole_D": 0.03, "symmetry_number": 6}, "HBr": {"spin": "singlet", "reacting_bonds": ["H–Br 1.42 Å, order 0.99"], "dipole_D": 0.95, "symmetry_number": 1}}, "reaction_enthalpy_at_298_K_kJ_mol": {"ωB97M-V": 6.6, "PW6B95-D3(BJ)": 7.7, "PBE0-D3(BJ)": 9.9, "r²SCAN-D4": 9.8, "CCSD(T)": 9.6, "range": "3.3 kJ/mol, 38% of their mean size", "signs": "agree"}, "of_which_zero_point_kJ_mol": -11.2, "reaction_entropy_at_298_K_J_mol_K": 13.0, "ωB97M-V_reaction_free_energy_at_1_bar_kJ_mol": {"100 °C": 2.2, "200 °C": 1.5, "300 °C": 0.7, "400 °C": -0.1}, "paths": [{"whole_spin": "singlet", "tries": 360, "path": "The lowest found. A lower one may exist.", "stages": [{"saddle_between": "the reactants' complex and the products' complex, by descents in DFT", "imaginary_mode_cm-1": "179i", "enthalpy_over_the_free_reactants_at_298_K_kJ_mol": {"ωB97M-V": 17.0, "PW6B95-D3(BJ)": 19.9, "PBE0-D3(BJ)": 10.7, "r²SCAN-D4": 11.8, "CCSD(T)": 24.0, "range": "13.3 kJ/mol, 80% of their mean size", "signs": "agree"}, "of_which_zero_point_kJ_mol": 12.2, "entropy_at_298_K_J_mol_K": -144.0, "parting": ["B–Br 2.63 Å, order 0.57", "H–N 1.04 Å, order 0.86"], "forming": ["B–N 1.59 Å, order 0.89", "H–Br 2.25 Å, order 0.15"], "charge_on_the_first_reactants_atoms_e": -0.4, "structure_Å": "N 0.00 0.00 0.00; H -0.03 -0.07 1.01; H 0.92 -0.25 -0.33; B -1.11 -0.56 -0.71; N -2.44 -0.60 -0.20; H -2.55 -0.68 0.80; H -3.08 -1.23 -0.66; Br -0.45 -3.05 -1.25; N -1.02 -0.36 -2.28; H -1.92 -0.10 -2.68; H -0.34 0.35 -2.53; H -0.73 -1.29 -2.63"}]}], "rates": {"°C": [100, 200, 300, 400], "log10_rate_constant_cm3_per_molecule_and_s": {"ωB97M-V": [-16.3, -15.7, -15.3, -15.0], "PW6B95-D3(BJ)": [-16.8, -16.0, -15.6, -15.2], "PBE0-D3(BJ)": [-15.5, -15.0, -14.7, -14.5], "r²SCAN-D4": [-15.6, -15.1, -14.8, -14.6], "CCSD(T)": [-17.3, -16.5, -15.9, -15.5], "range": [1.8, 1.5, 1.2, 1.0]}, "ωB97M-V_log10_chance_per_collision": [-7.1, -6.5, -6.2, -5.9], "ωB97M-V_limited_at_300_°C_by": "a saddle", "ωB97M-V_tunnelling_factor_at_the_highest_saddle": [1.0, 1.0, 1.0, 1.0]}, "run_times": ["search over shapes, conformers and spins, with the learned potential OrbMol-v2, 4 runs (2 to 10 atoms): 12 to 31 s each on 4 vCPUs (AMD EPYC, Intel Xeon).", "ωB97X-D3(BJ) relaxations and vibrations, and single points in four functionals, in PySCF, 2 runs (8 to 10 atoms): 102 to 138 s each on 8 vCPUs (AMD EPYC, Intel Xeon).", "ωB97X-D3(BJ) relaxations and vibrations, and single points in four functionals, in PySCF, 2 runs (2 to 4 atoms): 10 to 16 s each on 4 vCPUs (AMD EPYC).", "search for a reaction's path, with the learned potential OrbMol-v2, 2 runs (12 atoms): 394 to 601 s each on 16 vCPUs (AMD EPYC).", "ωB97X-D3(BJ) saddle search and vibrations, and single points in four functionals, in PySCF (12 atoms): 747 s on 8 vCPUs (AMD EPYC).", "CCSD(T) in a triple-zeta basis, and MP2 in that and a quadruple-zeta one, in PySCF (12 atoms): 1,535 s on 16 vCPUs (AMD EPYC).", "CCSD(T) in a triple-zeta basis, and MP2 in that and a quadruple-zeta one, in PySCF, 2 runs (8 to 10 atoms): 74 to 110 s each on 8 vCPUs (AMD EPYC).", "CCSD(T) in a triple-zeta basis, and MP2 in that and a quadruple-zeta one, in PySCF, 2 runs (2 to 4 atoms): 6 to 8 s each on 4 vCPUs (AMD EPYC)."]}